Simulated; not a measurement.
{"series": "Thermal ALD from MoBr4 and SiH2Cl2", "what_changes": "the film or its face", "about": "These values are gathered from the members' own records, and the series may have further members that aren't given here. A pair of members is compared in the methods that have both. The methods disagree on it if two put it in opposite orders, each by more than any stated margin, and it's otherwise too close to tell if one is within that margin. Signs are counted likewise. A percentage is null where the mean size is within the margin. Agreement between methods doesn't show that they're right.", "quantities": [{"quantity": "the lowest temperature at which the precursor by itself goes on depositing its metal, or a carbide, nitride, oxide or phosphide of it, in K", "methods_and_checks": ["Our own mean-field simulations of thermal ALD on one face of the film, every 25 °C from 50 to 650 °C, with rate constants from plane-wave DFT: rev-vdW-DF2's structures and vibrations, and each functional's single points. The model has only the film's own surface and buries free carbon only where a quantity says so, so it can miss the decomposition that ends a real window. It assumes that by-products never return, so that an uphill cycle can run, that a dose of Si or B limits itself, and that just one layer of a compound film can react in a cycle, and mixes freely. It also assumes that H and a co-reactant's own species don't crowd the precursor's, though in DFT's layers they do. Many windows rest on that, so a note gives rev-vdW-DF2's value with shared crowding where it differs. Each cycle has its own list of steps, whose choice can change a carbon-bearing precursor's growth hundreds of times, and decide whether there is any. A full layer can jam, since a step's products need their whole size in it, which can give a false lack of growth. Growth can be very sensitive to those sizes: making one residue 7% smaller cut one cycle's a hundredfold, and giving fragments that differ only in H their own sizes, in place of one, moved some onsets by over 200 K, in several functionals alike. Growth counts as the film's where it's near its composition, the precursor doesn't go on depositing with its residues, and no one foreign solid stays favoured, with over one atom a nm² of its foreign elements on the face, through all the doses (in unlimited growth, the precursor's) of the last cycle, or of most of the last ones where they swing. One usually is after some dose, so a real film may be impure. Growth doesn't count as self-limited where a longer dose of the precursor, or of a co-reactant with Al or Zn, was found to raise the deposit steeply, to several layers. All four functionals put every checked deposition from a halide, a carbonyl or RuO4 too far uphill, by about half of its enthalpy's mean size, so a lack of growth, or etching, may be false even where they agree. This model missed our pass mark against published processes (70% of each outcome right, and temperatures within 50 K, better than guessing their median and 75% in order). So did an earlier version, whose cases guided its changes. It ran at its own doses, on flat faces, and is fitted to no case, but wasn't built blind to any. Growth counted, self-limited or not, at any temperature that the paper tried, unless one foreign solid stayed favoured. The figures are rev-vdW-DF2's. Its new cases are too few for a pass. Of 6 processes that grew the metal, it grew it in 3, but all of those are just old cases with one more dose. In 6 that grew an oxide or a nitride, it grew no metal, but nothing else either. For 7 precursors, its temperatures of decomposition were a mean 219 K from the published ones (42% of the absolute temperature; +162 K with its sign), or 120 K (23%; +40 K) if their carbon can become graphite, against 85 K for guessing their median. Many of the published ones are only upper bounds, and one is disputed. On the old cases, which are no test of the changes, it grew the metal in 19 of the 24 that did (RPBE in 4, and rev-vdW-DF2 in 2 if every adsorbate crowds every other), and wrongly in 3 of the 11 that didn't. It was off by 78 K (16%; +58 K) in 18 lowest reported temperatures of growth, against 47 K for guessing, and by 267 K (50%; +255 K) in 8 of decomposition, or 126 K (24%; +37 K) with graphite, against 86 K. Temperatures outside 50 to 650 °C count as those ends, and without graphite 9 of the 15 precursors didn't decompose below 650 °C. Most of the processes that grew the metal burn the ligands of Ru, Rh or Ir, and none confirms the model's growth from a chloride, or of a silicide or an aluminide. The model also missed our pass mark on published processes for Co, Cu, Ni, Pt, W and four nitrides, with no silicide or aluminide among them. They were listed beforehand, but the model was then changed after runs on closely related cycles, and a few weren't calculated. In rev-vdW-DF2 it grew the metal in 13 of 15 that did (7 if every adsorbate crowds every other, and 4 in RPBE), though two of those were only a Cu precursor's own decomposition. The count stayed at 13 until more of nitrogen's steps were added, which made it 14, but that came after these results had been seen, so the gain is no test. It grew the metal in just 2 of 12 more that had been set aside as poorer tests. It grew a conducting nitride in 2 of 10 that did, and only from 450 °C. Of 28 that gave an oxide, another nitride or nothing, it wrongly grew the conductor in 11 (4 with that crowding), and nothing in 14. With O₂ or O₃ as the only co-reactant, all 12 processes of Co, Cu, Ni and W really gave oxides, but it gave the metal in 7. It was off by a mean 122 K (23% of the absolute temperature; +89 K with its sign) in 11 lowest reported temperatures of growth, most of all on the nitrides, against 79 K for guessing their median. In 11 temperatures of decomposition, many only bounds and none on Cu or Ni, it was off by 264 K (51%; +264 K), or 135 K (26%; +84 K) with graphite, against 66 K. Those figures count as 650 °C the 2 that didn't grow below that, and the 7 that didn't decompose (1 with graphite)."], "members": [{"member": "Mo₃Si(110)", "note": "None up to 923 K in r²SCAN+rVV10 and RPBE. Any metal from the precursor by itself grows at this compound face's rates, though it would soon cover the face, so such growth may be false. MoBr3 leaves as fast as its vapour pressure in the model allows at 400 °C in r²SCAN+rVV10. That rate is an upper bound, and the pressure can be several powers of ten off, so any etching, onset or end of growth there is unsure.", "rev-vdW-DF2": 648.0, "optB88-vdW": 698.0}, {"member": "Mo₅Si₃(110)", "note": "None up to 923 K in RPBE. Any metal from the precursor by itself grows at this compound face's rates, though it would soon cover the face, so such growth may be false. MoBr3 leaves as fast as its vapour pressure in the model allows at 400 °C in r²SCAN+rVV10. That rate is an upper bound, and the pressure can be several powers of ten off, so any etching, onset or end of growth there is unsure.", "rev-vdW-DF2": 823.0, "r²SCAN+rVV10": 873.0, "optB88-vdW": 798.0}], "agreement": {"margin": 25.0, "all methods": {"on_each_member's_sign": {"agree": 2, "disagree": 0}, "on_each_pair's_order": {"agree": 1, "disagree": 0}}, "optB88-vdW against rev-vdW-DF2": {"on_each_member's_sign": {"agree": 2, "disagree": 0}, "on_each_pair's_order": {"agree": 1, "disagree": 0}, "mean_difference": 12.5, "mean_absolute_difference_as_percent_of_the_mean_size": 5.1, "mean_absolute_difference_in_changes_between_members_as_percent_of_their_mean_size": 42.9}}}, {"quantity": "the width of the film's window of self-limited growth up to 400 °C, in K (25 for each temperature in it)", "methods_and_checks": ["Our own mean-field simulations of thermal ALD on one face of the film, every 25 °C from 50 to 650 °C, with rate constants from plane-wave DFT: rev-vdW-DF2's structures and vibrations, and each functional's single points. The model has only the film's own surface and buries free carbon only where a quantity says so, so it can miss the decomposition that ends a real window. It assumes that by-products never return, so that an uphill cycle can run, that a dose of Si or B limits itself, and that just one layer of a compound film can react in a cycle, and mixes freely. It also assumes that H and a co-reactant's own species don't crowd the precursor's, though in DFT's layers they do. Many windows rest on that, so a note gives rev-vdW-DF2's value with shared crowding where it differs. Each cycle has its own list of steps, whose choice can change a carbon-bearing precursor's growth hundreds of times, and decide whether there is any. A full layer can jam, since a step's products need their whole size in it, which can give a false lack of growth. Growth can be very sensitive to those sizes: making one residue 7% smaller cut one cycle's a hundredfold, and giving fragments that differ only in H their own sizes, in place of one, moved some onsets by over 200 K, in several functionals alike. Growth counts as the film's where it's near its composition, the precursor doesn't go on depositing with its residues, and no one foreign solid stays favoured, with over one atom a nm² of its foreign elements on the face, through all the doses (in unlimited growth, the precursor's) of the last cycle, or of most of the last ones where they swing. One usually is after some dose, so a real film may be impure. Growth doesn't count as self-limited where a longer dose of the precursor, or of a co-reactant with Al or Zn, was found to raise the deposit steeply, to several layers. All four functionals put every checked deposition from a halide, a carbonyl or RuO4 too far uphill, by about half of its enthalpy's mean size, so a lack of growth, or etching, may be false even where they agree. This model missed our pass mark against published processes (70% of each outcome right, and temperatures within 50 K, better than guessing their median and 75% in order). So did an earlier version, whose cases guided its changes. It ran at its own doses, on flat faces, and is fitted to no case, but wasn't built blind to any. Growth counted, self-limited or not, at any temperature that the paper tried, unless one foreign solid stayed favoured. The figures are rev-vdW-DF2's. Its new cases are too few for a pass. Of 6 processes that grew the metal, it grew it in 3, but all of those are just old cases with one more dose. In 6 that grew an oxide or a nitride, it grew no metal, but nothing else either. For 7 precursors, its temperatures of decomposition were a mean 219 K from the published ones (42% of the absolute temperature; +162 K with its sign), or 120 K (23%; +40 K) if their carbon can become graphite, against 85 K for guessing their median. Many of the published ones are only upper bounds, and one is disputed. On the old cases, which are no test of the changes, it grew the metal in 19 of the 24 that did (RPBE in 4, and rev-vdW-DF2 in 2 if every adsorbate crowds every other), and wrongly in 3 of the 11 that didn't. It was off by 78 K (16%; +58 K) in 18 lowest reported temperatures of growth, against 47 K for guessing, and by 267 K (50%; +255 K) in 8 of decomposition, or 126 K (24%; +37 K) with graphite, against 86 K. Temperatures outside 50 to 650 °C count as those ends, and without graphite 9 of the 15 precursors didn't decompose below 650 °C. Most of the processes that grew the metal burn the ligands of Ru, Rh or Ir, and none confirms the model's growth from a chloride, or of a silicide or an aluminide. The model also missed our pass mark on published processes for Co, Cu, Ni, Pt, W and four nitrides, with no silicide or aluminide among them. They were listed beforehand, but the model was then changed after runs on closely related cycles, and a few weren't calculated. In rev-vdW-DF2 it grew the metal in 13 of 15 that did (7 if every adsorbate crowds every other, and 4 in RPBE), though two of those were only a Cu precursor's own decomposition. The count stayed at 13 until more of nitrogen's steps were added, which made it 14, but that came after these results had been seen, so the gain is no test. It grew the metal in just 2 of 12 more that had been set aside as poorer tests. It grew a conducting nitride in 2 of 10 that did, and only from 450 °C. Of 28 that gave an oxide, another nitride or nothing, it wrongly grew the conductor in 11 (4 with that crowding), and nothing in 14. With O₂ or O₃ as the only co-reactant, all 12 processes of Co, Cu, Ni and W really gave oxides, but it gave the metal in 7. It was off by a mean 122 K (23% of the absolute temperature; +89 K with its sign) in 11 lowest reported temperatures of growth, most of all on the nitrides, against 79 K for guessing their median. In 11 temperatures of decomposition, many only bounds and none on Cu or Ni, it was off by 264 K (51%; +264 K), or 135 K (26%; +84 K) with graphite, against 66 K. Those figures count as 650 °C the 2 that didn't grow below that, and the 7 that didn't decompose (1 with graphite)."], "members": [{"member": "Mo₃Si(110)", "note": "Any metal from the precursor by itself grows at this compound face's rates, though it would soon cover the face, so such growth may be false. MoBr3 leaves as fast as its vapour pressure in the model allows at 400 °C in r²SCAN+rVV10. That rate is an upper bound, and the pressure can be several powers of ten off, so any etching, onset or end of growth there is unsure. In rev-vdW-DF2 at 225 to 400 °C a dose converts or removes nearly all of the main solid in the one layer within reach, so with a deeper reach it might go on.", "rev-vdW-DF2": 0.0, "r²SCAN+rVV10": 0.0, "optB88-vdW": 0.0, "RPBE": 0.0}, {"member": "Mo₅Si₃(110)", "note": "Any metal from the precursor by itself grows at this compound face's rates, though it would soon cover the face, so such growth may be false. MoBr3 leaves as fast as its vapour pressure in the model allows at 350 to 425 °C in rev-vdW-DF2; 400 to 500 °C in r²SCAN+rVV10; 375 to 475 °C in optB88-vdW. That rate is an upper bound, and the pressure can be several powers of ten off, so any etching, onset or end of growth there is unsure.", "rev-vdW-DF2": 0.0, "r²SCAN+rVV10": 0.0, "optB88-vdW": 0.0}]}]}